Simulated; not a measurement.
{"film": "amorphous In–Al oxide (In:Al = 2:1)", "defect": "an oxygen vacancy", "series": "Oxygen vacancies in amorphous In–Al oxide (In:Al = 2:1), from site to site", "method": "Plane-wave PAW DFT in our DFT code, at the one k-point (¼, ¼, ¼) and at the film's own fixed lattice. r²SCAN found the structures, with the middle of a smooth cutoff at 330 eV in the searches and then at 540 eV. HSE06, DD-PBE0 and HISS are single points at those structures, at 510 eV. DD-PBE0 has 1/ε∞ = 0.284 of exact exchange, by the film's calculated ε∞, and HISS is a double range-separated hybrid. An even number of electrons was relaxed without spin, and then tested for a lower magnetic state in r²SCAN, but in the hybrids only at saddles with a narrow gap. \"HSE06, relaxed\" is no single point, but has each structure converged again in HSE06. At each charge DFT relaxed starting structures about the site, and for a full shell that stayed there a learned potential proposed more. The lowest form at the site was taken, which needn't be the lowest in the cell. Where hops were searched, it then settled, step by step, into any lower minimum that it reaches with its electrons kept, either over less than 0.2 eV or, if that minimum is no hop away, by a way no higher than its lowest hop. Values are for the settled form unless they say otherwise. A vacancy lies at that O site of the perfect film which is left over when all O are matched to those by the least movement, so it can move while trapped electrons stay on some of the same metals. An ionised one often settles at another site, and its main level then includes that move. Annealing, which wasn't done, would let an ionised one find lower sites and the glass close up further about it, and so raise its levels. Where no other start held two electrons, some moved metals or an O by 1 to 3 Å to make room for them, and how fast such a form arises is unknown. A hop moves an O or H by over 1.5 Å to another site, or changes what an H is bonded to. It keeps any trapped electrons at every minimum and saddle on its way, and in r²SCAN has a barrier back of at least 0.15 eV. Its barrier is r²SCAN's highest saddle over the start, with no zero-point energy or correction for images. Where it has several, those within 0.1 eV of that one were tested too, and some lower ones, as where its prefactor is large. Its rate adds the waiting time over any of them that lengthens the wait by a quarter or more in some method. An untested one may still be the slowest. A rate is along that one way, and counts no time in any minimum but the start. A hop's end may fall further. A single hop may be undone, so these aren't the activation energies of diffusion. Climbing-image nudged elastic bands (NEBs) ran towards the likeliest neighbouring minima. A saddle was sought at each hump, and any that converged was relaxed down both sides, until saddles, or NEBs with no hump, joined the two ends, or a few rounds had run. The lowest hops found are given, with each sort of end in turn. Rates are from harmonic transition-state theory with quantum modes and no thermal expansion, times Skodje and Truhlar's tunnelling factor for a parabolic barrier. A prefactor is one saddle's rate divided by exp(−barrier/kT), so it includes the zero-point energy, which the barrier leaves out. Every method's rate has r²SCAN's prefactor, in which any other mode within 15 cm⁻¹ of zero counts as 15. The modes are the whole cell's, at the lower cutoff. Structures and charges are r²SCAN's. A metal counts as bonded to O and to H within 2.65 and 2.45 Å for In and 2.35 and 2.2 Å for Al. A bond to O is broken or made if it passes that by 0.15 Å on both sides. Coordinates are in Å from the O, the vacant site, the H or the middle of two H.", "film's_making": "The film is modelled by 6 cubic and periodic cells of 150 atoms, with no surface and no hydrogen of their own. They're fully oxidised (In at +3, Al at +3), so no cation dopes them, and they have no carriers. A learned potential cooled each from a melt, at 30 K/ps from 1,900 to 700 K, at no pressure. Its cations began mixed at random, and cells so small can't show whether they would separate. r²SCAN relaxed the cells to zero pressure, though a cube keeps a shear stress, mostly of 1 to 2 GPa, and aged them: it put a vacancy (neutral, and +2) or a proton at each O, or a hydride beside each metal atom, relaxed, undid that and relaxed again, and kept forms that were over 0.04 eV lower with no O–O or metal–metal bond. A wider search can still find lower ones. A sputtered or ALD film isn't made so, and its structure may differ.", "known_errors": "A random sample of defects was repeated, across some tens of amorphous oxides of In or Sn with various other cations. At the same structures, 55 r²SCAN barriers differed in VASP by 0.04 eV (root mean square; 5% of their mean). Against the RPA at the same structures, 227 barriers differed by 14% of their mean in r²SCAN, 8% in HSE06, 7% in DD-PBE0 and 18% in HISS (root mean squares). On average r²SCAN's were 7% lower, and HISS's 7% higher. The following tests are of the same methods in amorphous In–Ga–Zn oxides, and not in this film. At 34 sites r²SCAN's search was repeated with twice the effort and another seed. Of their 50 lowest barriers, 37 stayed within 0.05 eV. The rest moved by a median of 24%, and three several-fold, mostly as the defect began in another form. At the full cutoff and with opposite finite differences, 12 hops' r²SCAN prefactors moved by 0.08 of a decade (root mean square; 20%), but the harmonic approximation itself wasn't tested. Converged again in cells eight times as large, in r²SCAN at the lower cutoff, 61 barriers moved by 0.10 eV (root mean square; 12% of their mean), and most where the defect rearranges the film widely. Nine more had saddles whose filled level lay over r²SCAN's conduction edge or within 0.3 eV of it, and at least four of those ionised. Even with their electrons kept at the defect, the nine fell by 25% on average (17% in HSE06 at those structures), and two by over 75%. ", "lab_check": "Nothing that this method gives for defects in this film has been checked against measurements. Against six measured amorphous oxides with Sn or Mg, HSE06's gaps were on average 31% too narrow, and HISS's and DD-PBE0's 12 and 15% off (root mean squares). What follows is of the same method in oxides of In, Ga and Zn alone. We found no measured barrier or rate that is known to be this defect's, so these values are unchecked. Models of films' anneals and transistors' drift that were built on like calculations have missed their tests against measurements.", "cell": {"atoms": "In40 Al20 O90", "side_Å": 12.34, "film's_density_g/cm³": 5.73}, "site": "cell 6, site 135 (In3Al), an O that was chosen at random, apart from its cell's others", "charges": [{"charge": "+2", "start": {"vacant_O_site_in_the_perfect_film,_which_isn't_the_chosen_one": {"its_metals_(and_how_many_O_each_has)": "In at 2.04 Å (5 O), In at 2.06 Å (6 O), In at 2.22 Å (6 O)", "Bader_charge_e": -1.27, "electron's_potential_energy_over_the_mean_at_O_eV": 0.45}}, "search": "31 relaxations at neighbouring places, 71 NEBs and 75 saddles", "hops": [{"hop": "the vacancy moves", "saddles_on_the_way": 6, "film's_change": {"furthest_move": "O by 2.84 Å", "move_over_0.5_Å": "9 O, 1 In and 1 Al", "bonds_broken": "9 In–O and 3 Al–O", "bonds_made": "8 In–O and 3 Al–O"}, "saddle": {"its_unstable_mode_moves_most": "O", "moving_O's_metals": "Al at 1.87 Å (5 O), In at 1.98 Å (5 O), In at 2.18 Å (6 O)", "atoms_within_3.5_Å_of_the_moving_O_xyz": "O 0.00 0.00 0.00; Al 1.85 0.11 -0.30; In -0.72 -0.67 1.72; In -0.94 1.21 -1.55; O 1.25 1.50 -1.43; O 2.27 -0.67 1.22; O -1.61 -0.81 -2.06; O 1.95 -1.16 -1.59; In 0.13 -2.12 -1.83; O -2.80 1.02 -0.25; O -0.19 -2.70 1.82; O -2.51 -2.01 0.80; In -2.09 2.51 1.13", "imaginary_wavenumber_cm⁻¹": 98}, "end": {"metals_about_the_emptied_site": "In2Al"}, "end_over_the_start_eV": {"r²SCAN": 0.89, "HSE06": 0.87, "DD-PBE0": 0.87, "HISS": 0.87, "HSE06, relaxed": 0.83}, "barrier_eV": {"r²SCAN": 1.06, "HSE06": 1.03, "DD-PBE0": 1.03, "HISS": 1.02, "HSE06, relaxed": 1.0}, "barrier's_range_across_methods": {"eV": 0.06, "percent_of_their_mean": 6}, "zero-point_change_eV": -0.02, "rates": {"100 °C": {"prefactor_THz": 16.0, "log10_of_the_rate_per_second": {"r²SCAN": -1.2, "HSE06": -0.7, "DD-PBE0": -0.7, "HISS": -0.6, "HSE06, relaxed": -0.3}, "range_in_decades": 0.8}, "250 °C": {"prefactor_THz": 16.0, "log10_of_the_rate_per_second": {"r²SCAN": 2.9, "HSE06": 3.3, "DD-PBE0": 3.3, "HISS": 3.4, "HSE06, relaxed": 3.5}, "range_in_decades": 0.6}, "400 °C": {"prefactor_THz": 15.0, "log10_of_the_rate_per_second": {"r²SCAN": 5.2, "HSE06": 5.5, "DD-PBE0": 5.5, "HISS": 5.5, "HSE06, relaxed": 5.7}, "range_in_decades": 0.5}}}, {"hop": "the vacancy moves", "saddles_on_the_way": 2, "at_the_highest": "a rearrangement on the way", "film's_change": {"furthest_move": "O by 2.19 Å", "move_over_0.5_Å": "13 O, 2 Al and 6 In", "bonds_broken": "9 In–O and 5 Al–O", "bonds_made": "11 In–O and 3 Al–O"}, "saddle": {"its_unstable_mode_moves_most": "O", "moving_O's_metals": "Al at 1.75 Å (4 O), In at 2.08 Å (6 O)", "atoms_within_3.5_Å_of_the_moving_O_xyz": "O 0.00 0.00 0.00; Al -1.23 1.13 0.53; In 0.32 -2.04 0.22; O -0.56 1.42 -2.09; In 1.08 2.19 -1.10; In -0.93 -0.51 -2.62; O -0.51 2.76 0.42; O -1.79 -2.03 0.97; O -1.31 1.01 2.35; O 2.15 1.88 0.72; O 0.51 -2.08 -2.04; In 2.89 -0.05 0.64; O 0.75 -1.97 2.33; O -2.95 1.40 0.08; O 2.49 -2.08 0.41; In -0.92 -1.13 3.13", "imaginary_wavenumber_cm⁻¹": 64}, "end": {"metals_about_the_emptied_site": "In2Al"}, "end_over_the_start_eV": {"r²SCAN": 0.91, "HSE06": 0.74, "DD-PBE0": 0.71, "HISS": 0.6, "HSE06, relaxed": 0.71}, "barrier_eV": {"r²SCAN": 1.16, "HSE06": 1.07, "DD-PBE0": 1.06, "HISS": 1.0, "HSE06, relaxed": 1.05}, "barrier's_range_across_methods": {"eV": 0.15, "percent_of_their_mean": 14}, "zero-point_change_eV": 0.02, "rates": {"100 °C": {"prefactor_THz": 25.0, "log10_of_the_rate_per_second": {"r²SCAN": -2.2, "HSE06": -1.0, "DD-PBE0": -0.9, "HISS": -0.2, "HSE06, relaxed": -0.8}, "range_in_decades": 2.0}, "250 °C": {"prefactor_THz": 32.0, "log10_of_the_rate_per_second": {"r²SCAN": 2.4, "HSE06": 3.2, "DD-PBE0": 3.3, "HISS": 3.8, "HSE06, relaxed": 3.4}, "range_in_decades": 1.4}, "400 °C": {"prefactor_THz": 36.0, "log10_of_the_rate_per_second": {"r²SCAN": 4.9, "HSE06": 5.5, "DD-PBE0": 5.6, "HISS": 6.0, "HSE06, relaxed": 5.7}, "range_in_decades": 1.1}}}, {"hop": "the vacancy moves", "saddles_on_the_way": 4, "film's_change": {"furthest_move": "O by 2.09 Å", "move_over_0.5_Å": "7 O, 3 In and 1 Al", "bonds_broken": "9 In–O and 2 Al–O", "bonds_made": "9 In–O and 2 Al–O"}, "saddle": {"its_unstable_mode_moves_most": "O", "moving_O's_metals": "In at 2.14 Å (5 O), In at 2.30 Å (6 O), In at 2.30 Å (6 O), In at 2.49 Å (7 O)", "atoms_within_3.5_Å_of_the_moving_O_xyz": "O 0.00 0.00 0.00; In -0.12 -1.63 1.38; In -1.26 0.03 -1.92; In 0.96 1.97 -0.72; Al 2.05 -0.92 -0.79; In -2.04 1.05 0.96; O 1.64 0.42 -2.07; O -1.12 2.06 -1.29; O 2.04 -1.70 0.83; O -2.86 -0.25 -0.52; O -2.15 -1.20 2.19; O -1.23 1.33 2.85; O -1.53 -2.07 -2.19; O -0.08 -3.37 0.31; O 2.74 2.09 0.35", "imaginary_wavenumber_cm⁻¹": 163}, "end": {"metals_about_the_emptied_site": "In3"}, "end_over_the_start_eV": {"r²SCAN": 0.98, "HSE06": 1.06, "DD-PBE0": 1.09, "HISS": 1.19, "HSE06, relaxed": 1.03}, "barrier_eV": {"r²SCAN": 1.3, "HSE06": 1.39, "DD-PBE0": 1.43, "HISS": 1.57, "HSE06, relaxed": 1.37}, "barrier's_range_across_methods": {"eV": 0.27, "percent_of_their_mean": 19}, "zero-point_change_eV": -0.09, "rates": {"100 °C": {"prefactor_THz": 260.0, "log10_of_the_rate_per_second": {"r²SCAN": -3.1, "HSE06": -4.3, "DD-PBE0": -4.9, "HISS": -6.7, "HSE06, relaxed": -4.1}, "range_in_decades": 3.6}, "250 °C": {"prefactor_THz": 180.0, "log10_of_the_rate_per_second": {"r²SCAN": 1.7, "HSE06": 0.9, "DD-PBE0": 0.5, "HISS": -0.8, "HSE06, relaxed": 1.1}, "range_in_decades": 2.6}, "400 °C": {"prefactor_THz": 160.0, "log10_of_the_rate_per_second": {"r²SCAN": 4.5, "HSE06": 3.8, "DD-PBE0": 3.5, "HISS": 2.5, "HSE06, relaxed": 3.9}, "range_in_decades": 2.0}}}]}, {"charge": "0", "start": {"vacant_O_site_in_the_perfect_film": {"its_metals_(and_how_many_O_each_has)": "Al at 1.91 Å (5 O), In at 2.13 Å (5 O), In at 2.24 Å (5 O), In at 2.34 Å (6 O)", "Bader_charge_e": -1.41, "electron's_potential_energy_over_the_mean_at_O_eV": -0.06}, "trapped_electrons": {"of_the_highest_filled_level": "In with 4 O has 30% (and gains 0.79 e), In with 4 O has 8% (and gains 0.22 e)", "closest_of_those_metals": "In–In at 3.25 Å, against 3.45 in the perfect film"}}, "search": "13 relaxations at neighbouring places, 13 NEBs and 15 saddles", "ionising": "It can give electrons to the conduction band. In r²SCAN the lowest such way found has its top 0.47 eV over the start. That is only an upper bound, and has no rate, since the band lies well over its true edge at this k-point. That way is lower than any hop that was found at this charge, so in r²SCAN it would probably ionise first.", "hops": [{"hop": "the vacancy moves", "saddles_on_the_way": 3, "film's_change": {"furthest_move": "O by 3.63 Å", "move_over_0.5_Å": "6 O and 1 In", "bonds_broken": "7 In–O and 1 Al–O", "bonds_made": "6 In–O and 1 Al–O"}, "saddle": {"its_unstable_mode_moves_most": "O", "moving_O's_metals": "Al at 1.89 Å (5 O), In at 2.29 Å (6 O), In at 2.32 Å (5 O)", "atoms_within_3.5_Å_of_the_moving_O_xyz": "O 0.00 0.00 0.00; Al 0.31 -0.90 -1.64; In 0.79 2.01 -0.78; In 0.91 0.33 2.11; O 1.29 0.55 -2.12; O -0.81 -2.31 -1.06; In -2.51 1.11 0.44; O -2.22 -0.69 1.58; Al 2.26 -1.72 0.37; O 1.43 2.24 1.15; In -0.96 -2.45 1.23; O -1.18 2.68 0.12; O 1.66 -2.11 -1.24", "imaginary_wavenumber_cm⁻¹": 212}, "end": {"trapped_electrons": {"of_the_highest_filled_level": "In with 4 O has 20% (and gains 0.87 e), Al with 3 O has 17% (and gains 0.28 e)", "closest_of_those_metals": "In–Al at 2.82 Å, against 3.20 in the perfect film"}, "metals_about_the_emptied_site": "In2Al"}, "end_over_the_start_eV": {"r²SCAN": 0.69, "HSE06": 0.73, "DD-PBE0": 0.72, "HISS": 0.74, "HSE06, relaxed": 0.73}, "barrier_eV": {"r²SCAN": 3.25, "HSE06": 3.49, "DD-PBE0": 3.61, "HISS": 3.88, "HSE06, relaxed": 3.4}, "barrier's_range_across_methods": {"eV": 0.63, "percent_of_their_mean": 18}, "zero-point_change_eV": -0.08, "rates": {"100 °C": {"prefactor_THz": 420.0, "log10_of_the_rate_per_second": {"DD-PBE0": -34.1, "HISS": -37.8, "HSE06, relaxed": -31.3}, "range_in_decades": 6.6}, "250 °C": {"prefactor_THz": 300.0, "log10_of_the_rate_per_second": {"DD-PBE0": -20.3, "HISS": -23.0, "HSE06, relaxed": -18.3}, "range_in_decades": 4.7}, "400 °C": {"prefactor_THz": 250.0, "log10_of_the_rate_per_second": {"DD-PBE0": -12.6, "HISS": -14.7, "HSE06, relaxed": -11.0}, "range_in_decades": 3.7}}, "notes": ["At the saddle, in r²SCAN and HSE06, the highest filled level lies over the conduction edge or within 0.3 eV of it, so in a larger cell the band may take its electrons.", "At the saddle, in HSE06, DD-PBE0 and HISS, two electrons are unpaired, though the structure was found without spin.", "At the saddle, the program warns of gap_may_close in HSE06, DD-PBE0 and HISS."]}], "notes": ["The search went on past any minimum in which its electrons stayed on the same two metals, or in the same lone pair of a Sn, Sb or Ge, and counted that as its own site.", "At the start, in r²SCAN, the highest filled level lies over the conduction edge or within 0.3 eV of it, so in a larger cell the band may take its electrons."]}], "note_on_the_runs": "A run of rough relaxations has up to four, with the time of all and the steps of the longest.", "run_times": ["rough r²SCAN relaxations of a search, in our DFT code, 16 runs (149 atoms): 106 to 1,142 s each on 4 vCPUs (AMD EPYC, AMD EPYC 9755, Intel Xeon).", "rough r²SCAN bands, with their saddles and descents, in our DFT code, 84 runs (149 atoms): 107 to 4,019 s each on 4 vCPUs (AMD EPYC, AMD EPYC 9755, Intel Xeon).", "r²SCAN saddle search and single point, in our DFT code, 5 runs (149 atoms): 137 to 942 s each on 8 vCPUs (AMD EPYC, Intel Xeon).", "single points in HSE06, DD-PBE0, HISS, with the search for lower states, in our DFT code, 8 runs (149 atoms): 33 to 197 s each on one H100.", "HSE06 saddle search and single point, in our DFT code, 4 runs (149 atoms): 25 to 36 s each on one H100.", "r²SCAN relaxation and single point, in our DFT code, 4 runs (149 atoms): 143 to 369 s each on 8 vCPUs (AMD EPYC, Intel Xeon).", "HSE06 relaxation and single point, in our DFT code, 4 runs (149 atoms): 17 to 31 s each on one H100.", "the whole cell's rough r²SCAN force constants, by finite differences, in our DFT code, 6 runs (149 atoms): 123 to 192 s each on one H100."]}